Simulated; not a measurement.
{"series": "Paramagnetic pairs with Be on a site of In in zinc-blende InP, at the charge +1", "what_changes": "its partner (a small v is a vacancy)", "about": "These values are gathered from the members' own records, and the series may have further members that aren't given here. A pair of members is compared in the methods that have both. The methods disagree on it if two put it in opposite orders, each by more than any stated margin, and it's otherwise too close to tell if one is within that margin. Signs are counted likewise. A percentage is null where the mean size is within the margin. Agreement between methods doesn't show that they're right.", "quantities": [{"quantity": "the principal hyperfine coupling of ¹¹⁵In, for the shell and along the axis where it's largest in HSE06, in MHz", "methods_and_checks": ["These are calculated by DFT in VASP, in HSE06, a dielectric-dependent PBE0, r²SCAN and PBEsol, all at HSE06's static structure, with no spin–orbit coupling. Even in the hybrids, a small isotropic part can be off by tens of per cent or more for that reason, as each record's tests on radicals show. Each cell has one k-point. For the same spin density a coupling goes as 1/S. Against measured couplings, HSE06's median error in size was 7% for nuclei other than transition-metal guests' own, which passed our check, and 39% for those, which missed it: d³ and d⁵ ions were too small, and the d⁷ and d⁸ ions of Co, Ni and Cu too large."], "members": [{"member": "O_P, S = 1/2", "note": "never the lowest charge", "HSE06": 1329.0, "DD-PBE0": 1200.0, "r²SCAN": 1258.0, "PBEsol": 1069.0}, {"member": "v_P, S = 1/2", "note": "never the lowest charge", "HSE06": 966.0, "DD-PBE0": 880.0, "r²SCAN": 914.0, "PBEsol": 796.0}], "agreement": {"margin": 1.0, "all methods": {"on_each_member's_sign": {"agree": 2, "disagree": 0}, "on_each_pair's_order": {"agree": 1, "disagree": 0}}, "DD-PBE0 against HSE06": {"on_each_member's_sign": {"agree": 2, "disagree": 0}, "on_each_pair's_order": {"agree": 1, "disagree": 0}, "mean_difference": -108.0, "mean_absolute_difference_as_percent_of_the_mean_size": 9.4, "mean_absolute_difference_in_changes_between_members_as_percent_of_their_mean_size": 11.8}, "r²SCAN against HSE06": {"on_each_member's_sign": {"agree": 2, "disagree": 0}, "on_each_pair's_order": {"agree": 1, "disagree": 0}, "mean_difference": -61.5, "mean_absolute_difference_as_percent_of_the_mean_size": 5.4, "mean_absolute_difference_in_changes_between_members_as_percent_of_their_mean_size": 5.2}, "PBEsol against HSE06": {"on_each_member's_sign": {"agree": 2, "disagree": 0}, "on_each_pair's_order": {"agree": 1, "disagree": 0}, "mean_difference": -215.0, "mean_absolute_difference_as_percent_of_the_mean_size": 18.7, "mean_absolute_difference_in_changes_between_members_as_percent_of_their_mean_size": 24.8}}}, {"quantity": "the principal hyperfine coupling of ³¹P, for the shell and along the axis where it's largest in HSE06, in MHz", "methods_and_checks": ["These are calculated by DFT in VASP, in HSE06, a dielectric-dependent PBE0, r²SCAN and PBEsol, all at HSE06's static structure, with no spin–orbit coupling. Even in the hybrids, a small isotropic part can be off by tens of per cent or more for that reason, as each record's tests on radicals show. Each cell has one k-point. For the same spin density a coupling goes as 1/S. Against measured couplings, HSE06's median error in size was 7% for nuclei other than transition-metal guests' own, which passed our check, and 39% for those, which missed it: d³ and d⁵ ions were too small, and the d⁷ and d⁸ ions of Co, Ni and Cu too large."], "members": [{"member": "O_P, S = 1/2", "note": "never the lowest charge", "HSE06": 98.3, "DD-PBE0": 88.3, "r²SCAN": 104.0, "PBEsol": 78.9}, {"member": "v_P, S = 1/2", "note": "never the lowest charge", "HSE06": 76.3, "DD-PBE0": 68.0, "r²SCAN": 82.2, "PBEsol": 60.2}], "agreement": {"margin": 1.0, "all methods": {"on_each_member's_sign": {"agree": 2, "disagree": 0}, "on_each_pair's_order": {"agree": 1, "disagree": 0}}, "DD-PBE0 against HSE06": {"on_each_member's_sign": {"agree": 2, "disagree": 0}, "on_each_pair's_order": {"agree": 1, "disagree": 0}, "mean_difference": -9.15, "mean_absolute_difference_as_percent_of_the_mean_size": 10.5, "mean_absolute_difference_in_changes_between_members_as_percent_of_their_mean_size": 7.7}, "r²SCAN against HSE06": {"on_each_member's_sign": {"agree": 2, "disagree": 0}, "on_each_pair's_order": {"agree": 1, "disagree": 0}, "mean_difference": 5.8, "mean_absolute_difference_as_percent_of_the_mean_size": 6.6, "mean_absolute_difference_in_changes_between_members_as_percent_of_their_mean_size": 0.9}, "PBEsol against HSE06": {"on_each_member's_sign": {"agree": 2, "disagree": 0}, "on_each_pair's_order": {"agree": 1, "disagree": 0}, "mean_difference": -17.7, "mean_absolute_difference_as_percent_of_the_mean_size": 20.3, "mean_absolute_difference_in_changes_between_members_as_percent_of_their_mean_size": 15.0}}}]}